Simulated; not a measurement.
{"formula": "Fr3(B12H12)At", "space_group": "R-3m", "property": "relaxed structure and formation energy", "method": {"name": "r²SCAN", "program": "dft", "known_error": "On compounds other than oxides and halides in our tests, it missed measured formation enthalpies by 0.06 eV per atom and volumes by 1.6% on average."}, "notes": ["A learned potential took the relaxation's first steps, and DFT finished it. No distortion of lower symmetry was looked for, except any that an order of spins or orbitals brings, so the crystal may be unstable against one.", "The values with spin–orbit coupling rest on a further run, with no atom moved. All the others leave it out.", "The hull is built from a list of measured and predicted phases of these elements, in the same method. Most of those were relaxed by a learned potential and then loosely by DFT, which in a few left the potential's cell as it was.", "The formation energy leaves out zero-point energy, which matters with so much hydrogen.", "A label such as B1 counts that element's sites, in the structure's order.", "Our list of phases has no other structure of this formula, so none was compared.", "Nearly all the compounds of At and Fr from which the hull is built are copies of like elements' compounds, so a missing competing phase is likelier than usual.", "Spin–orbit coupling, left out unless a result names it, is strong in At. In our r²SCAN tests it raised four astatides' formation energies by 0.2 eV per At atom, lowered KAtF₄'s by as much, and narrowed the astatides' gaps by up to 0.9 eV.", "Astatine and francium have no stable isotopes, so this crystal is radioactive.", "The gap in r²SCAN is typically 20 to 30% too narrow, by our tests.", "With spin–orbit coupling a gap in r²SCAN is usually too narrow, so it needn't be nearer the real one than the gap without."], "structure": {"cell": {"a": 11.024, "c": 12.233}, "sites": [["Fr", "9d", 0.5, 0, 0.5], ["B", "18h", 0.0538, 0.9462, 0.3901], ["B", "18h", 0.087, 0.913, 0.526], ["H", "18h", 0.0922, 0.9078, 0.3125], ["H", "18h", 0.1488, 0.8512, 0.5449], ["At", "3a", 0, 0, 0]], "relaxed_in": "r²SCAN", "before_relaxation": {"source": "a guess, made by putting other elements into another crystal's structure, with its cell estimated from like compounds, by learned potentials and a fit to DFT's volumes", "space_group": "R-3m", "cell": {"a": 10.829, "c": 12.07}, "sites": [["Fr", "9d", 0.5, 0, 0.5], ["B", "18h", 0.0551, 0.9449, 0.3879], ["B", "18h", 0.0894, 0.9106, 0.5266], ["H", "18h", 0.0937, 0.9063, 0.3081], ["H", "18h", 0.1526, 0.8474, 0.5464], ["At", "3a", 0, 0, 0]]}}, "values": {"formation_energy_eV_per_atom": -0.491, "energy_above_hull_meV_per_atom": 4, "band_gap_eV": 4.29, "gap_is_direct": true, "least_direct_gap_eV": 4.29, "density_g_per_cm3": 3.95, "volume_Å3_per_atom": 15.33, "magnetic_order": "none", "formation_energy_with_spin_orbit_eV_per_atom": -0.484, "band_gap_with_spin_orbit_eV": 3.58, "least_direct_gap_with_spin_orbit_eV": 3.58, "dimensions_of_bonding": 3, "is_polar": false, "nearest_neighbours_Å": {"B–H": 1.2, "Fr–H": 3.29, "Fr–At": 3.78}, "neighbours": {"Fr": "10 H (4 at 3.29, 4 at 3.41 and 2 at 3.55 Å) and 2 At at 3.78 Å (At–Fr–At 180°)", "B1": "1 H at 1.20 Å and 5 B at 1.78 Å", "B2": "1 H at 1.20 Å and 5 B at 1.78 Å", "H1": "1 B at 1.20 Å and 2 Fr at 3.29 Å", "H2": "1 B at 1.20 Å and 3 Fr (2 at 3.41 and 1 at 3.55 Å)", "At": "6 Fr at 3.78 Å"}, "shortest_distances_of_other_pairs_Å": {"Fr–B": 3.92}, "lowest_mixture_of_other_formulas": [{"formula": "Fr2B12H12", "space_group": "Fm-3", "share_of_atoms": 0.929, "formation_energy_eV_per_atom": -0.415, "structure_is_by_analogy": true}, {"formula": "FrAt", "space_group": "Pm-3m", "share_of_atoms": 0.071, "formation_energy_eV_per_atom": -1.538, "structure_is_by_analogy": true}], "energy_above_that_mixture_meV_per_atom": 4}, "notes_on_the_results": {"notes": ["The formation energy is relative to bcc Fr (a calculated form, as the solid has never been made), α-rhombohedral B, H₂ molecules and solid At₂ (a calculated form, as the solid has never been made).", "The relaxed crystal is itself among the listed phases, one built by analogy with a form of Cs₃B₁₂H₁₂I.", "No moments survive from a start with parallel spins.", "The band gap is direct, at Γ."]}, "run_times": {"relaxation_and_ground_state": ["The learned potential PET-MAD, first guess at the structure, which DFT may not use (28 atoms): 15 s on 4 vCPUs (Intel Xeon).", "r²SCAN single point, 2 runs (28 atoms, 3×3×3 k-mesh): 16 s and 56 s (spin-polarised) on 4 vCPUs (Intel Xeon).", "r²SCAN single point (28 atoms, 108 k-points): 6 s on 16 vCPUs (AMD EPYC).", "r²SCAN relaxation (28 atoms, 3×3×3 k-mesh, 6 steps): 48 s on 16 vCPUs (Intel Xeon).", "r²SCAN single point with band energies (28 atoms, 3×3×3 k-mesh, bands at 23 k-points): 10 s on 16 vCPUs (Intel Xeon).", "r²SCAN single point with band energies (28 atoms, 3×3×3 k-mesh, bands at 8 k-points): 19 s on 4 vCPUs (Intel Xeon).", "r²SCAN+SOC single point with band energies, 2 runs (28 atoms, 3×3×3 k-mesh): 51 s (bands at 7 k-points) and 9.0 min (with a search for the band edges over many further k-points) on 16 vCPUs (Intel Xeon).", "Together these used 3.0 vCPU-hours."]}}